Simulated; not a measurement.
{"reaction": "MoCp2 + HBr → MoHCp2Br", "what": "Oxidative addition in the gas: the metal inserts into the Br–H bond of HBr.", "abbreviations": {"Cp": "cyclopentadienyl, C5H5"}, "about": "One reaction of two uncharged molecules in the gas. The first is a precursor for atomic layer or chemical vapour deposition, a fragment of one or the product of its earlier exchanges, and the other a co-reactant, etchant, by-product or radical that it may meet. Such reactions run where doses overlap, and are only analogues of those on a surface. The reaction was listed by rule, so the same pair may react faster in another way, and its molecules may never have been made. Each is taken as a monomer, though some, such as BH3 and many of Al's, dimerise. Formulas show which atoms are joined, and no multiple bonds.", "method": {"program": "PySCF 2.15.1, in Gaussian basis sets with density fitting. Elements beyond Kr have scalar-relativistic core potentials, and lighter ones no relativity.", "search": "The learned potential OrbMol-v2 searched each molecule's shapes, conformers and spins. It sought the path from random guesses with the bonds half made, and by drawing the free molecules together, and followed each saddle down on both sides. Isomers of one complex are taken to interconvert freely.", "structures": "The lowest few forms of each molecule and the lowest path's saddles were relaxed in ωB97X-D3(BJ), in def2-TZVP with def2-SVP on C and H. So were that path's intermediates, and the reactants' complex and the deepest one where the potential binds them by over 34 kJ/mol, in one whole spin. That functional also gave the harmonic vibrations (by finite differences), the dipoles, the Mayer bond orders and the Hirshfeld charges, whose free atoms are spherical, spin-restricted Hartree–Fock ones.", "energies": "Single points on those structures in def2-TZVPD, with no counterpoise correction. ωB97M-V is the main method, and each molecule has the spin that is lowest in it. Open shells are unrestricted, and so is a singlet saddle, pair's complex or molecule with a partly filled d shell, where ωB97X-D3(BJ) finds that lower. Those states were tested for stability only in that functional, from which the others start. The d⁰ molecules of Cr, Ru and Os were tested too, unless a doubt says otherwise, but are taken as open shells only where all four functionals prefer that by 8 kJ/mol or more, since exact exchange favours it. Other singlet molecules are restricted and untested. r²SCAN has no exact exchange, and usually puts barriers too low. Spin–orbit coupling is left out, but for the levels of free O, OH and halogen atoms, which are from separate first-order PBE0 runs in our DFT code.", "thermal_terms": "Ideal gases at 1 bar, of rigid rotors with unscaled harmonic vibrations, each in one conformer. The entropy of modes under about 100 cm⁻¹ is damped by Grimme's formula. All the methods share these terms.", "rates": "Transition-state theory from the free reactants over each saddle, with Eckart's tunnelling. That is in series with their meeting, as hard spheres 5 Å across, and with the products' parting, by detailed balance with such a meeting (or for a single product, with its falling apart at kT/h). They're forward rates, in the limit of high pressure, with any complex in a steady state. An error of 10 kJ/mol changes one eightfold at 300 °C. The shared entropies' error can be tenfold too, and isn't in the spread."}, "known_errors": ["Against measurements on small molecules, ωB97M-V missed three of our five marks. Its reaction enthalpies are off by 7 kJ/mol on average (8%) in 27 cases with no transition metal, which passed, and by 20 (24%) in 14 with one, which missed. Its 16 rates of abstraction are off threefold on average, which passed. Its 12 other rates are off twentyfold, and their changes between like cases by 106%, which missed. The worst are its only two of transition metals: Ti(NMe2)4 with NH3 is ten million times too slow, for no known reason, and Fe(CO)4 with H2, which changes spin, 20,000 times too fast. Its 20 activation energies are off by 7 kJ/mol (42%), which missed. In that order CCSD(T), which lacks that Ti case, is off by 6%, 16%, elevenfold, eightfold and 21%. Four more cases have no calculated rate. Nearly all the rates are of silanes and germanes, and none is of Mo, W, Ru, Rh or Ir, nor of an exchange between centres, a silylation, an addition to an oxo or a transfer of O.", "In 47 random cases with a rate, most of them small, a separate search from other random starts gave one over ten times higher in 1 (2%), by 300,000 times, and over ten times lower in 2.", "DFT refines only the potential's lowest saddle for a stage, unless that fails. "], "molecules": {"MoCp2": {"spin": "triplet", "other_spins_over_it_kJ_mol": {"singlet, as one determinant that mixes spins (⟨S²⟩ is 0.99 in ωB97M-V), so the pure spin's gap can be twice this": {"ωB97M-V": 22.6, "PW6B95-D3(BJ)": 20.4, "PBE0-D3(BJ)": 22.7, "r²SCAN-D4": 25.3}}, "charges_e": ["Mo +0.36"], "dipole_D": 0.05, "symmetry_number": 10}, "HBr": {"spin": "singlet", "reacting_bonds": ["Br–H 1.42 Å, order 0.99"], "charges_e": ["Br -0.10"], "dipole_D": 0.95, "symmetry_number": 1}, "MoHCp2Br": {"spin": "singlet", "reacting_bonds": ["Mo–Br 2.60 Å, order 0.81", "Mo–H 1.65 Å, order 0.83"], "charges_e": ["Mo +0.42"], "dipole_D": 5.43, "symmetry_number": 1}}, "the_parted_bond_in_the_product": "Br–H 2.79 Å, order 0.00", "reaction_enthalpy_at_298_K_kJ_mol": {"ωB97M-V": -171.0, "PW6B95-D3(BJ)": -185.8, "PBE0-D3(BJ)": -179.6, "r²SCAN-D4": -188.2, "range": "17.2 kJ/mol, 9% of their mean size", "signs": "agree"}, "of_which_zero_point_kJ_mol": 19.6, "reaction_entropy_at_298_K_J_mol_K": -166.9, "ωB97M-V_reaction_free_energy_at_1_bar_kJ_mol": {"100 °C": -109.1, "200 °C": -92.7, "300 °C": -76.5, "400 °C": -60.4}, "paths": [{"whole_spin": "singlet", "tries": 208, "path": "The lowest found. A lower one may exist.", "stages": [{"imaginary_mode_cm-1": "547i", "enthalpy_over_the_free_reactants_at_298_K_kJ_mol": {"ωB97M-V": 37.0, "PW6B95-D3(BJ)": 18.8, "PBE0-D3(BJ)": 28.1, "r²SCAN-D4": 28.3, "range": "18.2 kJ/mol, 65% of their mean size", "signs": "agree"}, "of_which_zero_point_kJ_mol": 8.7, "entropy_at_298_K_J_mol_K": -155.0, "parting": ["Br–H 1.44 Å, order 0.89"], "forming": ["Mo–Br 2.72 Å, order 0.43", "Mo–H 2.76 Å, order 0.05"], "charge_on_the_first_reactants_atoms_e": -0.18, "structure_Å": "Mo 0.00 0.00 0.00; C 0.05 1.72 -1.52; H -0.64 1.90 -2.34; C -0.01 2.29 -0.21; H -0.83 2.91 0.16; C 1.13 1.92 0.57; H 1.39 2.28 1.56; C 1.91 1.08 -0.28; H 2.88 0.66 -0.02; C 1.25 0.95 -1.55; H 1.64 0.42 -2.42; C -0.74 -2.04 -0.75; H -1.50 -2.23 -1.50; C -0.91 -2.00 0.67; H -1.88 -2.06 1.17; C 0.33 -1.84 1.34; H 0.51 -1.87 2.41; C 1.32 -1.75 0.30; H 2.39 -1.67 0.46; C 0.66 -1.87 -0.97; H 1.15 -1.91 -1.94; Br -2.33 0.73 1.18; H -1.39 0.75 2.26"}]}, {"whole_spin": "triplet", "tries": 184, "path": "The lowest found. A lower one may exist.", "stages": [{"saddle_between": "the reactants' complex and the product, by descents in DFT", "imaginary_mode_cm-1": "469i", "enthalpy_over_the_free_reactants_at_298_K_kJ_mol": {"ωB97M-V": -14.7, "PW6B95-D3(BJ)": -28.8, "PBE0-D3(BJ)": -35.9, "r²SCAN-D4": -48.1, "range": "33.4 kJ/mol, 105% of their mean size", "signs": "agree"}, "of_which_zero_point_kJ_mol": 4.5, "entropy_at_298_K_J_mol_K": -143.2, "parting": ["Br–H 1.78 Å, order 0.41"], "forming": ["Mo–Br 3.34 Å, order 0.30", "Mo–H 1.81 Å, order 0.48"], "charge_on_the_first_reactants_atoms_e": 0.35, "spin_on_them": 1.82, "structure_Å": "Mo 0.00 0.00 0.00; C 0.11 1.71 -1.57; H 0.05 1.51 -2.64; C -0.99 1.96 -0.70; H -2.04 2.00 -1.00; C -0.48 2.15 0.61; H -1.07 2.37 1.50; C 0.94 2.00 0.57; H 1.64 2.13 1.39; C 1.30 1.73 -0.80; H 2.31 1.54 -1.15; C -1.83 -1.40 -0.09; H -2.80 -1.04 -0.44; C -1.35 -1.36 1.25; H -1.90 -0.98 2.11; C -0.03 -1.90 1.27; H 0.60 -2.06 2.14; C 0.29 -2.28 -0.08; H 1.24 -2.72 -0.40; C -0.82 -1.97 -0.91; H -0.88 -2.13 -1.99; Br 3.17 -0.64 0.85; H 1.46 -0.18 1.05"}]}], "rates": {"whole_spin": "triplet", "°C": [100, 200, 300, 400], "log10_rate_constant_cm3_per_molecule_and_s": {"ωB97M-V": [-11.8, -12.1, -12.2, -12.3], "PW6B95-D3(BJ)": [-10.0, -10.5, -10.9, -11.2], "PBE0-D3(BJ)": [-9.6, -9.9, -10.3, -10.6], "r²SCAN-D4": [-9.5, -9.5, -9.6, -9.9], "range": [2.3, 2.6, 2.6, 2.4]}, "ωB97M-V_log10_chance_per_collision": [-2.3, -2.6, -2.7, -2.8], "ωB97M-V_limited_at_300_°C_by": "a saddle", "ωB97M-V_tunnelling_factor_at_the_highest_saddle": [1.0, 1.0, 1.0, 1.0]}, "doubts": ["A single product has to lose its energy in collisions, so at a reactor's low pressure the rate can be far lower, or the product may fall apart in another way.", "Some of these results are doubtful; see the notes after them."], "notes_on_the_results": {"doubts": ["DFT didn't confirm the potential's lowest saddle for a stage of the triplet path, so the one given is from its next, which was up to 39 kJ/mol higher.", "The rate is the triplet path's, which the products in their lowest spins can reach only by a change of spin. That crossing wasn't calculated, and can make it far slower, unless they can first form in that spin at little cost.", "Its highest saddle lies below the free reactants in electronic energy, where transition-state theory overstates the rate. No barrier was sought on the way into the complex before it."]}, "run_times": ["search over shapes, conformers and spins, with the learned potential OrbMol-v2, 3 runs (2 to 23 atoms): 14 to 271 s each on 4 vCPUs (AMD EPYC, Intel Xeon).", "ωB97X-D3(BJ) relaxations and vibrations, and single points in four functionals, in PySCF, 2 runs (21 to 23 atoms): 5,452 to 5,564 s each on 8 vCPUs (AMD EPYC).", "ωB97X-D3(BJ) relaxations and vibrations, and single points in four functionals, in PySCF (2 atoms): 10 s on 4 vCPUs (AMD EPYC).", "search for a reaction's path, with the learned potential OrbMol-v2, 4 runs (23 atoms): 598 to 1,123 s each on 16 vCPUs (AMD EPYC, Intel Xeon).", "ωB97X-D3(BJ) saddle search and vibrations, and single points in four functionals, in PySCF, 2 runs (23 atoms): 3,214 to 24,097 s each on 8 vCPUs (AMD EPYC, Intel Xeon)."]}